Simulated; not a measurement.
{"property": "how strain changes a point defect's energies", "host": "diamond", "formula": "C", "defect": "Os on a site of C", "symbol": "Os_C", "method": "Plane-wave PAW DFT, in a supercell of 256 sites with one k-point away from Γ, Gaussian smearing of 0.01 eV and no symmetry, at 0 K and without vibrations, dispersion or spin–orbit coupling. Each charge starts from its own lowest site, structure and spin, which a search of many sites, rebonded shapes and random moves had found in r²SCAN and HSE06, without strain. HSE06 relaxed the atoms to 0.005 eV/Å without strain, and to 0.01 at each strain of the series. DD-r²SCAN and r²SCAN each moved the atoms again, without strain. Each method has its own lattice and elastic constants, and its cutoff's middle is 390 eV in HSE06, 570 eV in DD-r²SCAN and 570 eV in r²SCAN. DD-r²SCAN is a dielectric-dependent global hybrid on r²SCAN, whose 17.3% of exact exchange is the inverse of r²SCAN's optical permittivity. G₀W₀ gives only the slope of the host's gap, on r²SCAN's orbitals and lattice and among 6×6×6 k-points. Each relaxed cell was searched for lower electronic states, with an open shell's net spin held. A strained one starts from the unstrained structure and magnetic order, so another form may come lower under strain. Dipoles come from the stress less the perfect supercell's, averaged over the defect's own symmetry. Charged formation energies have Kumagai and Oba's correction, with r²SCAN's static permittivity and its slope in the strain. Their dipoles take the band edge's own slope, in place of the program's estimated offset.", "known_error": "Against measurements, and as a share of their mean size, HSE06 missed the volumes of 12 dopants in Si, Ge, GaAs and diamond by 20% on average, the pressure shifts of 16 levels in Si, Ge, GaAs and InP by 19%, and the traceless dipoles of 6 defects in Si and diamond by 26%, with every clear sign right. Most of those levels' shifts are largely the band's own. No other host was checked, and so no oxide or nitride.", "definitions": "Strain and stress are positive in tension. The conventional cell's a lies along x and its b in the plane of x and y, and tensors are listed as xx, yy, zz, yz, xz and xy. The elastic dipole is minus the formation energy's slope in the strain, with the atoms' chemical potentials fixed. The relaxation volume is that energy's slope in the pressure, where 1 Å³ is 6.24 meV/GPa. It's the crystal's change of volume at a fixed number of sites. An atom's listed neighbours are only its nearest, and may leave out bonds that are over about a tenth longer. A charged defect's values depend on where its electrons go, and have the Fermi level tied to the valence band's top unless they name the conduction band. Where a strain splits either edge, dipoles and slopes take its mean, while the series takes the highest valence state and the lowest conduction one. Under biaxial strain the crystal is a film on the named plane with a free face, and under uniaxial stress a bar along the named direction with free sides, both by linear elasticity. Slopes are for the printed orientation under each equivalent plane or direction. The series takes at each sign the one that lowers the energy most, as if the defect could turn. Each charge is oriented and turned by itself, so the difference of two charges' printed slopes needn't be a level's.", "notes": [], "host_crystal": {"space_group": "Fd-3m", "a_b_c_Å": {"HSE06": [3.545, 3.545, 3.545], "DD-r²SCAN": [3.546, 3.546, 3.546], "r²SCAN": [3.56, 3.56, 3.56]}, "volume_per_atom_Å3": {"HSE06": 5.57, "DD-r²SCAN": 5.57, "r²SCAN": 5.64}, "bulk_modulus_GPa": {"HSE06": 471, "DD-r²SCAN": 471, "r²SCAN": 451}, "elastic_constants_in_HSE06_GPa": {"C11": 1138, "C12": 137, "C44": 609}, "band_gap_eV": {"HSE06": 5.33, "DD-r²SCAN": 5.62, "r²SCAN": 4.36}, "gap_under_pressure_meV_per_GPa": {"HSE06": 5.3, "DD-r²SCAN": 5.5, "r²SCAN": 5.2, "G₀W₀": 6.2}, "dipole_to_add_per_unit_charge_for_the_conduction_band_in_HSE06_eV": [2.5, 2.5, 2.5, 0.0, 0.0, 0.0]}, "states": [{"charge": 1, "net_spin_μB": 1, "structure_in_HSE06": {"point_group_within_0.04_Å": "-42m", "in_words": "One Os has 4 C at 1.83 Å, and lies on a site of C, which in the perfect crystal has 4 neighbours at a mean 1.53 Å. The largest moments, in μB, are 0.70 on Os.", "nearest_atoms_Å": ["Os 0.00 0.00 0.00", "C 1.06 -1.05 -1.05", "C -1.06 1.05 -1.05", "C -1.06 -1.05 1.05", "C 1.06 1.05 1.05"]}, "Bader_charges_and_volumes_in_HSE06": "Os +1.00 e and 11.1 Å³", "elastic_dipole_eV": {"HSE06": [44.6, 37.9, 37.9, 0.0, 0.0, 0.0], "DD-r²SCAN": [45.1, 38.5, 38.5, 0.0, 0.0, 0.0], "r²SCAN": [44.3, 37.7, 37.7, 0.0, 0.0, 0.0]}, "relaxation_volume_Å3": {"HSE06": 13.7, "DD-r²SCAN": 13.8, "r²SCAN": 14.2}, "relaxation_volume_with_the_Fermi_level_at_the_conduction_band_Å3": {"HSE06": 14.5, "DD-r²SCAN": 14.7, "r²SCAN": 15.0}, "slopes_of_the_formation_energy": {"meV_per_%_of_biaxial_strain": {"(0 0 1), (0 1 0)": {"HSE06": -734, "DD-r²SCAN": -750, "r²SCAN": -738}, "(1 0 0)": {"HSE06": -651, "DD-r²SCAN": -671, "r²SCAN": -658}}, "meV_per_%_of_strain_under_uniaxial_stress": {"[1 1 0], [1 -1 0], [1 0 -1], [1 0 1]": {"HSE06": -364, "DD-r²SCAN": -371, "r²SCAN": -364}, "[0 1 1], [0 1 -1]": {"HSE06": -322, "DD-r²SCAN": -332, "r²SCAN": -325}}}}, {"charge": 0, "net_spin_μB": 0, "structure_in_HSE06": {"point_group_within_0.04_Å": "-43m", "in_words": "One Os has 4 C at 1.82 Å, and lies on a site of C, which in the perfect crystal has 4 neighbours at a mean 1.53 Å.", "nearest_atoms_Å": ["Os 0.00 0.00 0.00", "C 1.05 -1.05 -1.05", "C -1.05 1.05 -1.05", "C -1.05 -1.05 1.05", "C 1.05 1.05 1.05"]}, "Bader_charges_and_volumes_in_HSE06": "Os +0.78 e and 11.4 Å³", "elastic_dipole_eV": {"HSE06": [40.0, 40.0, 40.0, 0.0, 0.0, 0.0], "DD-r²SCAN": [40.5, 40.5, 40.5, 0.0, 0.0, 0.0], "r²SCAN": [39.6, 39.6, 39.6, 0.0, 0.0, 0.0]}, "relaxation_volume_Å3": {"HSE06": 13.6, "DD-r²SCAN": 13.8, "r²SCAN": 14.1}, "slopes_of_the_formation_energy": {"meV_per_%_of_biaxial_strain": {"(0 0 1), (0 1 0), (1 0 0)": {"HSE06": -703, "DD-r²SCAN": -720, "r²SCAN": -707}}, "meV_per_%_of_strain_under_uniaxial_stress": {"[1 1 0], [1 -1 0], [1 0 -1], [0 1 1], [1 0 1], [0 1 -1]": {"HSE06": -348, "DD-r²SCAN": -357, "r²SCAN": -349}}}}, {"charge": -1, "net_spin_μB": 1, "structure_in_HSE06": {"point_group_within_0.04_Å": "3m", "in_words": "One Os has 4 C at 1.82 to 1.84 Å, and lies on a site of C, which in the perfect crystal has 4 neighbours at a mean 1.53 Å. The host's other largest moves are C by 0.43 Å. The largest moments, in μB, are 0.32 on Os and 0.13 on C.", "nearest_atoms_Å": ["Os 0.00 0.00 0.00", "C -1.05 1.05 -1.05", "C 1.12 -1.12 -0.93", "C -0.93 -1.12 1.12", "C 1.12 0.93 1.12"]}, "Bader_charges_and_volumes_in_HSE06": "Os +0.66 e and 11.6 Å³", "elastic_dipole_eV": {"HSE06": [41.8, 41.8, 41.8, -2.0, 2.0, -2.0], "DD-r²SCAN": [42.5, 42.5, 42.5, -2.0, 2.0, -2.0], "r²SCAN": [41.5, 41.5, 41.5, -1.6, 1.6, -1.6]}, "relaxation_volume_Å3": {"HSE06": 14.2, "DD-r²SCAN": 14.5, "r²SCAN": 14.7}, "relaxation_volume_with_the_Fermi_level_at_the_conduction_band_Å3": {"HSE06": 13.4, "DD-r²SCAN": 13.6, "r²SCAN": 13.9}, "slopes_of_the_formation_energy": {"meV_per_%_of_biaxial_strain": {"(0 0 1), (0 1 0), (1 0 0)": {"HSE06": -736, "DD-r²SCAN": -756, "r²SCAN": -741}}, "meV_per_%_of_strain_under_uniaxial_stress": {"[1 1 0], [1 0 -1], [0 1 1]": {"HSE06": -344, "DD-r²SCAN": -354, "r²SCAN": -349}, "[1 -1 0], [1 0 1], [0 1 -1]": {"HSE06": -385, "DD-r²SCAN": -395, "r²SCAN": -382}}}}], "levels": [{"transition": "(+1/0)", "notes": ["In r²SCAN it lies outside the gap."], "above_the_valence_band_eV": {"HSE06": 0.41, "DD-r²SCAN": 0.52, "r²SCAN": -0.04}, "growth_of_its_distance_from_the_valence_band_meV_per_GPa": {"HSE06": 0, "DD-r²SCAN": 0, "r²SCAN": -1}, "growth_of_its_distance_from_the_conduction_band_meV_per_GPa": {"HSE06": 6, "DD-r²SCAN": 6, "r²SCAN": 6}}, {"transition": "(0/-1)", "notes": ["In r²SCAN it lies outside the gap."], "above_the_valence_band_eV": {"HSE06": 5.09, "DD-r²SCAN": 5.27, "r²SCAN": 4.53}, "growth_of_its_distance_from_the_valence_band_meV_per_GPa": {"HSE06": 4, "DD-r²SCAN": 4, "r²SCAN": 4}, "growth_of_its_distance_from_the_conduction_band_meV_per_GPa": {"HSE06": 1, "DD-r²SCAN": 1, "r²SCAN": 1}}], "agreement_of_the_methods": "Each of the defect's volumes and slopes has 3 methods. Of the 16 that aren't close to zero, they agree on every sign, and their range is a median 3% of the largest size.", "series_in_HSE06": {"hydrostatic_pressure": {"volume_change_%": [-1.5, 0.0, 1.5], "pressure_GPa": [7.27, 0.0, -6.85], "band_gap_eV": [5.365, 5.327, 5.29], "charge_+1": {"change_in_formation_energy_meV": [611, 0, -594], "the_same_at_the_conduction_band_meV": [649, 0, -630], "mean_distance_from_Os_to_its_4_nearest_C_Å": [1.82, 1.826, 1.833]}, "charge_0": {"change_in_formation_energy_meV": [608, 0, -592], "mean_distance_from_Os_to_its_4_nearest_C_Å": [1.814, 1.82, 1.825]}, "charge_-1": {"change_in_formation_energy_meV": [636, 0, -620], "mean_distance_from_Os_to_its_4_nearest_C_Å": [1.83, 1.836, 1.842]}, "(+1/0)_above_the_valence_band_eV": [0.404, 0.407, 0.409], "(0/-1)_above_the_valence_band_eV": [5.12, 5.092, 5.064]}, "biaxial_strain_on_(0 0 1)_unless_another_is_named": {"strain_%": [-2.0, -1.0, 0.0, 1.0, 2.0], "stress_GPa": [-26.75, -12.89, 0.0, 11.97, 23.08], "volume_change_per_unit_strain": 1.76, "band_gap_eV": [5.068, 5.2, 5.327, 4.951, 4.59], "rise_of_the_valence_top_beyond_its_mean_slope_meV": [146, 69, 0, 130, 254], "what_spin–orbit_coupling_would_add_to_that_rise_meV": [0, 0, 0, -5, -5], "charge_+1": {"plane": ["(1 0 0)", "(1 0 0)", null, "(0 0 1)", "(0 0 1)"], "change_in_formation_energy_meV": [1448, 720, 0, -603, -1199], "the_same_at_the_conduction_band_meV": [1189, 593, 0, -979, -1936], "mean_distance_from_Os_to_its_4_nearest_C_Å": [1.812, 1.819, 1.826, 1.834, 1.841]}, "charge_0": {"change_in_formation_energy_meV": [1448, 714, 0, -693, -1367], "mean_distance_from_Os_to_its_4_nearest_C_Å": [1.806, 1.813, 1.82, 1.827, 1.834]}, "charge_-1": {"change_in_formation_energy_meV": [1340, 670, 0, -866, -1729], "mean_distance_from_Os_to_its_4_nearest_C_Å": [1.822, 1.829, 1.836, 1.843, 1.849]}, "(+1/0)_above_the_valence_band_eV": [0.406, 0.4, 0.407, 0.316, 0.238], "(0/-1)_above_the_valence_band_eV": [4.984, 5.048, 5.092, 4.92, 4.73], "notes": ["At +2%, (0/-1) lies in the conduction band, so the charge -1 isn't stable in the gap there, though the supercell holds it."]}, "uniaxial_stress_along_[1 1 0]_unless_another_is_named": {"strain_%": [-1.0, 0.0, 1.0], "stress_GPa": [-12.67, 0.0, 11.93], "volume_change_per_unit_strain": 0.87, "band_gap_eV": [5.246, 5.327, 5.129], "rise_of_the_valence_top_beyond_its_mean_slope_meV": [52, 0, 63], "what_spin–orbit_coupling_would_add_to_that_rise_meV": [-4, 0, -4], "charge_+1": {"direction": ["[0 1 1]", null, "[1 1 0]"], "change_in_formation_energy_meV": [367, 0, -300], "the_same_at_the_conduction_band_meV": [286, 0, -498], "mean_distance_from_Os_to_its_4_nearest_C_Å": [1.823, 1.826, 1.83]}, "charge_0": {"change_in_formation_energy_meV": [352, 0, -344], "mean_distance_from_Os_to_its_4_nearest_C_Å": [1.816, 1.82, 1.823]}, "charge_-1": {"direction": ["[1 1 0]", null, "[1 -1 0]"], "change_in_formation_energy_meV": [292, 0, -454], "mean_distance_from_Os_to_its_4_nearest_C_Å": [1.833, 1.836, 1.839]}, "(+1/0)_above_the_valence_band_eV": [0.391, 0.407, 0.362], "(0/-1)_above_the_valence_band_eV": [5.033, 5.092, 4.983]}}, "run_times": ["HSE06 relaxation and search for lower states of the perfect supercell, in the DFT code (256 atoms): 571 s on 8 vCPUs (AMD EPYC).", "HSE06 relaxation and search for lower states, in the DFT code, 3 runs (256 atoms): 26 to 44 s each on one H100.", "HSE06 relaxations and searches for lower states under strain of the perfect supercell, in the DFT code, 4 runs (256 atoms): 35 to 60 s each on one H200.", "HSE06 relaxations and searches for lower states under strain of the perfect supercell, in the DFT code, 2 runs (256 atoms): 37 to 60 s each on one H100.", "HSE06 relaxations and searches for lower states under strain, in the DFT code, 3 runs (256 atoms): 139 to 356 s each on one H100.", "DD-r²SCAN relaxation and search for lower states of the perfect supercell, in the DFT code (256 atoms): 31 s on one H200.", "DD-r²SCAN relaxation and search for lower states, in the DFT code, 3 runs (256 atoms): 37 to 85 s each on one H100.", "r²SCAN relaxation and search for lower states of the perfect supercell, in the DFT code (256 atoms): 198 s on 8 vCPUs (AMD EPYC).", "r²SCAN relaxation and search for lower states, in the DFT code, 3 runs (256 atoms): 291 to 1,471 s each on 8 vCPUs (Intel Xeon)."]}